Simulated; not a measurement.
{"series": "Paramagnetic pairs with Mg on a site of Ga in zinc-blende GaAs, at the charge -1", "what_changes": "its partner (a small v is a vacancy)", "about": "These values are gathered from the members' own records, and the series may have further members that aren't given here. A pair of members is compared in the methods that have both. The methods disagree on it if two put it in opposite orders, each by more than any stated margin, and it's otherwise too close to tell if one is within that margin. Signs are counted likewise. A percentage is null where the mean size is within the margin. Agreement between methods doesn't show that they're right.", "quantities": [{"quantity": "the principal hyperfine coupling of ⁷⁵As, for the shell and along the axis where it's largest in HSE06, in MHz", "methods_and_checks": ["These are calculated by DFT in VASP, in HSE06, a dielectric-dependent PBE0, r²SCAN and PBEsol, all at HSE06's static structure, with no spin–orbit coupling. Even in the hybrids, a small isotropic part can be off by tens of per cent or more for that reason, as each record's tests on radicals show. Each cell has one k-point. For the same spin density a coupling goes as 1/S. Against measured couplings, HSE06's median error in size was 7% for nuclei other than transition-metal guests' own, which passed our check, and 39% for those, which missed it: d³ and d⁵ ions were too small, and the d⁷ and d⁸ ions of Co, Ni and Cu too large."], "members": [{"member": "H_i, S = 1/2", "note": "never the lowest charge; perhaps not the lowest state", "HSE06": 677.0, "DD-PBE0": 620.0, "r²SCAN": 656.0, "PBEsol": 547.0}, {"member": "O_As, S = 1/2", "note": "perhaps not the lowest state", "HSE06": 157.0, "DD-PBE0": 143.0, "r²SCAN": 161.0, "PBEsol": 128.0}], "agreement": {"margin": 1.0, "all methods": {"on_each_member's_sign": {"agree": 2, "disagree": 0}, "on_each_pair's_order": {"agree": 1, "disagree": 0}}, "DD-PBE0 against HSE06": {"on_each_member's_sign": {"agree": 2, "disagree": 0}, "on_each_pair's_order": {"agree": 1, "disagree": 0}, "mean_difference": -35.5, "mean_absolute_difference_as_percent_of_the_mean_size": 8.5, "mean_absolute_difference_in_changes_between_members_as_percent_of_their_mean_size": 8.3}, "r²SCAN against HSE06": {"on_each_member's_sign": {"agree": 2, "disagree": 0}, "on_each_pair's_order": {"agree": 1, "disagree": 0}, "mean_difference": -8.5, "mean_absolute_difference_as_percent_of_the_mean_size": 3.0, "mean_absolute_difference_in_changes_between_members_as_percent_of_their_mean_size": 4.8}, "PBEsol against HSE06": {"on_each_member's_sign": {"agree": 2, "disagree": 0}, "on_each_pair's_order": {"agree": 1, "disagree": 0}, "mean_difference": -79.5, "mean_absolute_difference_as_percent_of_the_mean_size": 19.1, "mean_absolute_difference_in_changes_between_members_as_percent_of_their_mean_size": 19.4}}}, {"quantity": "the principal hyperfine coupling of ⁶⁹Ga, for the shell and along the axis where it's largest in HSE06, in MHz", "methods_and_checks": ["These are calculated by DFT in VASP, in HSE06, a dielectric-dependent PBE0, r²SCAN and PBEsol, all at HSE06's static structure, with no spin–orbit coupling. Even in the hybrids, a small isotropic part can be off by tens of per cent or more for that reason, as each record's tests on radicals show. Each cell has one k-point. For the same spin density a coupling goes as 1/S. Against measured couplings, HSE06's median error in size was 7% for nuclei other than transition-metal guests' own, which passed our check, and 39% for those, which missed it: d³ and d⁵ ions were too small, and the d⁷ and d⁸ ions of Co, Ni and Cu too large."], "members": [{"member": "H_i, S = 1/2", "note": "never the lowest charge; perhaps not the lowest state", "HSE06": 1483.0, "DD-PBE0": 1357.0, "r²SCAN": 1410.0, "PBEsol": 1164.0}, {"member": "O_As, S = 1/2", "note": "perhaps not the lowest state", "HSE06": 2040.0, "DD-PBE0": 1779.0, "r²SCAN": 1958.0, "PBEsol": 1528.0}], "agreement": {"margin": 1.0, "all methods": {"on_each_member's_sign": {"agree": 2, "disagree": 0}, "on_each_pair's_order": {"agree": 1, "disagree": 0}}, "DD-PBE0 against HSE06": {"on_each_member's_sign": {"agree": 2, "disagree": 0}, "on_each_pair's_order": {"agree": 1, "disagree": 0}, "mean_difference": -194.0, "mean_absolute_difference_as_percent_of_the_mean_size": 11.0, "mean_absolute_difference_in_changes_between_members_as_percent_of_their_mean_size": 24.2}, "r²SCAN against HSE06": {"on_each_member's_sign": {"agree": 2, "disagree": 0}, "on_each_pair's_order": {"agree": 1, "disagree": 0}, "mean_difference": -77.5, "mean_absolute_difference_as_percent_of_the_mean_size": 4.4, "mean_absolute_difference_in_changes_between_members_as_percent_of_their_mean_size": 1.6}, "PBEsol against HSE06": {"on_each_member's_sign": {"agree": 2, "disagree": 0}, "on_each_pair's_order": {"agree": 1, "disagree": 0}, "mean_difference": -416.0, "mean_absolute_difference_as_percent_of_the_mean_size": 23.6, "mean_absolute_difference_in_changes_between_members_as_percent_of_their_mean_size": 34.6}}}]}